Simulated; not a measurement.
{"series": "Ordered monolayers: R = 1H,1H,2H,2H-perfluorodecyl; Si(111), with one H on each top Si atom; 2.61 molecules per nm²", "what_changes": "the head", "about": "These values are gathered from the members' own records, and the series may have further members that aren't given here. A pair of members is compared in the methods that have both. The methods disagree on it if two put it in opposite orders, each by more than any stated margin, and it's otherwise too close to tell if one is within that margin. Signs are counted likewise. A percentage is null where the mean size is within the margin. Agreement between methods doesn't show that they're right.", "quantities": [{"quantity": "the energy of the equation, per molecule, in eV", "methods_and_checks": ["Plane-wave PAW DFT in VASP 6.6.1, at 0 K with no vibrations. rev-vdW-DF2 relaxed the structures, and r²SCAN+rVV10, optB88-vdW and BEEF-vdW are single points on those. These calculations missed our marks against measured monolayers, as their changes of work function are off by 69 to 87%, mostly too negative, and their energies are unchecked. A second, harder search of 55 random layers found a packing over 0.1 eV lower for 3 of them, by up to 0.3 eV (16%). It moved their changes of work function, which depend strongly on the packing, by about 0.14 eV (12%) on average, and by up to 1.6 eV."], "members": [{"member": "Si–H* + R–CH=CH₂ → Si–CH₂CH₂R*", "rev-vdW-DF2": -2.03, "r²SCAN+rVV10": -2.17, "optB88-vdW": -2.47, "BEEF-vdW": -2.03}, {"member": "Si–H* + R–C≡CH → Si–CH=CHR*", "rev-vdW-DF2": -2.62, "r²SCAN+rVV10": -2.76, "optB88-vdW": -3.04, "BEEF-vdW": -2.7}], "agreement": {"margin": 0.1, "all methods": {"on_each_member's_sign": {"agree": 2, "disagree": 0}, "on_each_pair's_order": {"agree": 1, "disagree": 0}}, "r²SCAN+rVV10 against rev-vdW-DF2": {"on_each_member's_sign": {"agree": 2, "disagree": 0}, "on_each_pair's_order": {"agree": 1, "disagree": 0}, "mean_difference": -0.14, "mean_absolute_difference_as_percent_of_the_mean_size": 6.0, "mean_absolute_difference_in_changes_between_members_as_percent_of_their_mean_size": 0.0}, "optB88-vdW against rev-vdW-DF2": {"on_each_member's_sign": {"agree": 2, "disagree": 0}, "on_each_pair's_order": {"agree": 1, "disagree": 0}, "mean_difference": -0.43, "mean_absolute_difference_as_percent_of_the_mean_size": 18.5, "mean_absolute_difference_in_changes_between_members_as_percent_of_their_mean_size": 3.4}, "BEEF-vdW against rev-vdW-DF2": {"on_each_member's_sign": {"agree": 2, "disagree": 0}, "on_each_pair's_order": {"agree": 1, "disagree": 0}, "mean_difference": -0.04, "mean_absolute_difference_as_percent_of_the_mean_size": 1.7, "mean_absolute_difference_in_changes_between_members_as_percent_of_their_mean_size": 13.6}}}, {"quantity": "the change of work function, in eV", "methods_and_checks": ["Plane-wave PAW DFT in VASP 6.6.1, at 0 K with no vibrations. rev-vdW-DF2 relaxed the structures, and r²SCAN+rVV10, optB88-vdW and BEEF-vdW are single points on those. These calculations missed our marks against measured monolayers, as their changes of work function are off by 69 to 87%, mostly too negative, and their energies are unchecked. A second, harder search of 55 random layers found a packing over 0.1 eV lower for 3 of them, by up to 0.3 eV (16%). It moved their changes of work function, which depend strongly on the packing, by about 0.14 eV (12%) on average, and by up to 1.6 eV."], "members": [{"member": "Si–H* + R–CH=CH₂ → Si–CH₂CH₂R*", "rev-vdW-DF2": 0.52, "r²SCAN+rVV10": 0.54, "optB88-vdW": 0.53, "BEEF-vdW": 0.53}, {"member": "Si–H* + R–C≡CH → Si–CH=CHR*", "rev-vdW-DF2": 0.64, "r²SCAN+rVV10": 0.64, "optB88-vdW": 0.65, "BEEF-vdW": 0.66}], "agreement": {"margin": 0.3, "all methods": {"on_each_member's_sign": {"agree": 2, "disagree": 0}, "on_each_pair's_order": {"agree": 0, "disagree": 0, "too_close_to_tell": 1}}, "r²SCAN+rVV10 against rev-vdW-DF2": {"on_each_member's_sign": {"agree": 2, "disagree": 0}, "on_each_pair's_order": {"agree": 0, "disagree": 0, "too_close_to_tell": 1}, "mean_difference": 0.01, "mean_absolute_difference_as_percent_of_the_mean_size": 1.7, "mean_absolute_difference_in_changes_between_members_as_percent_of_their_mean_size": null}, "optB88-vdW against rev-vdW-DF2": {"on_each_member's_sign": {"agree": 2, "disagree": 0}, "on_each_pair's_order": {"agree": 0, "disagree": 0, "too_close_to_tell": 1}, "mean_difference": 0.01, "mean_absolute_difference_as_percent_of_the_mean_size": 1.7, "mean_absolute_difference_in_changes_between_members_as_percent_of_their_mean_size": null}, "BEEF-vdW against rev-vdW-DF2": {"on_each_member's_sign": {"agree": 2, "disagree": 0}, "on_each_pair's_order": {"agree": 0, "disagree": 0, "too_close_to_tell": 1}, "mean_difference": 0.015, "mean_absolute_difference_as_percent_of_the_mean_size": 2.6, "mean_absolute_difference_in_changes_between_members_as_percent_of_their_mean_size": null}}}]}